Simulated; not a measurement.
{"formula": "Y2Ir3Si5", "space_group": "Ibam", "property": "plasma frequency and Fermi velocity", "method": {"name": "r²SCAN", "program": "The DFT code and BoltzTraP2 26.3.1", "known_error": "In our tests on 28 metals, its plasma frequencies missed the measured ones by 13% in the median and were mostly too high, most of all in the magnets Fe and FeSn, at 1.7 and 2.6 times the measured."}, "notes": ["The sums over the Fermi surface are at 300 K, without spin–orbit coupling. The plasma frequency is Drude's, unscreened. All electrons are taken to have one mean free path λ, which isn't calculated. Correlations that make electrons heavier are left out."], "caution": "Some of these results are doubtful; see the notes after them.", "values": {"plasma_frequency_eV": 2.53, "rms_fermi_velocity_1e5_m_per_s": 3.47, "resistivity_times_mean_free_path_1e-16_ohm_m2": 29.6, "lowest_plasma_frequency_eV": 2.27, "highest_plasma_frequency_eV": 2.94, "resistivity_times_mean_free_path_along_best_axis_1e-16_ohm_m2": 23.7, "resistivity_times_mean_free_path_along_worst_axis_1e-16_ohm_m2": 36.2}, "structure": {"cell": {"a": 9.944, "b": 11.415, "c": 5.815}, "sites": [["Y", "8j", 0.2292, 0.3695, 0], ["Ir", "4a", 0, 0, 0.25], ["Ir", "8j", 0.1146, 0.6395, 0], ["Si", "4b", 0.5, 0, 0.25], ["Si", "8g", 0, 0.2268, 0.25], ["Si", "8j", 0.1548, 0.1061, 0]], "relaxed_in": "r²SCAN", "starting_structure": "a guess, made by putting other elements into another crystal's structure, and relaxing or resizing it with learned potentials"}, "ground_state": {"method": "r²SCAN", "program": "dft", "energy_above_hull_meV_per_atom": 0, "magnetic_order": "none"}, "notes_on_the_results": {"notes": ["The plasma frequency is 2.94 eV along c, 2.31 along a and 2.27 along b, with a root mean square of 2.53. On their own k-mesh, these sums have 0.33 states per eV and atom at the Fermi level.", "The resistivity times λ is 23.7 × 10⁻¹⁶ Ω m² along c, 31.8 along b and 36.2 along a, with a harmonic mean of 29.6.", "A check of the slopes at some points suggests that the interpolation makes the plasma frequency about 3% too low.", "The remaining notes are on the crystal's structure and ground state.", "The crystal's relaxation began in space group C2/c with 20 atoms in the primitive cell, and ended within 0.03 Å of the higher symmetry of space group Ibam."]}, "run_times": {"this_property": ["r²SCAN single point with band energies, 25 runs (20 atoms, 144 k-points): from 14 s (bands at 72 k-points) to 3.6 min (bands at 1,058 k-points) on 16 vCPUs, summing to 30 min.", "BoltzTraP2, band interpolation and Boltzmann transport, 4 runs (20 atoms): from 2 s (5 bands, 72 irreducible k-points) to 9 s (6 bands, 1,371 irreducible k-points) on 4 vCPUs (Intel Xeon), summing to 19 s.", "BoltzTraP2, band interpolation and Boltzmann transport, 2 runs (20 atoms, 6 bands): 33 s (3,865 irreducible k-points) and 7.1 min (11,642 irreducible k-points) on 32 vCPUs.", "Together these used 12 vCPU-hours."]}}